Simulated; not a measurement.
{"formula": "Bi2ZnO4", "space_group": "C2/m", "property": "phonon spectrum", "method": {"name": "harmonic phonons by finite displacements in r²SCAN+rVV10", "program": "Our DFT code for the forces and phonopy 4.13 for the dynamical matrices, with our own scripts for the force constants, their interpolation and the sums", "known_error": "In our tests of r²SCAN, 11 of 136 crystals with a measured structure had an imaginary mode, and in 7 crystals whose lowest mode was at 20i to 73i cm⁻¹, VASP's lay within 9 cm⁻¹ of it. Those tests had phonopy's usual interpolation, and not this one, which hasn't been tested against measurement. It's least sure for the softest sound waves, which it can make too stiff or too soft, above all in layers, chains or molecules."}, "notes": ["The force constants are from frozen waves at 6 distinct wavevectors, on a superlattice that is at least 6 Å across. One 10.5 Å across wasn't run, since it might have passed our limits on one calculation's memory, time or number of runs.", "The LO–TO splitting is from Born charges and ε∞ found by perturbation theory in our DFT code with r²SCAN.", "The optical frequencies at Γ are without the shift of the longitudinal modes.", "The zone's boundary is listed only where a wave doubles the cell.", "A negative frequency is an imaginary one.", "Wavevectors q are in the reciprocal axes of the conventional cell.", "The vibrations are calculated without spin–orbit coupling, which can shift them with such heavy atoms.", "The remaining notes are on the crystal's structure and ground state.", "The gap of an oxide of Zn, Cd, In or tetravalent Sn in r²SCAN+rVV10 is often half the real one.", "With spin–orbit coupling a gap in r²SCAN+rVV10 is usually too narrow, so it needn't be nearer the real one than the gap without."], "caution": "Some of these results are doubtful; see the notes after them.", "values": {"has_imaginary_modes": true, "most_imaginary_frequency_cm-1": -8, "most_imaginary_at": "Γ", "highest_frequency_cm-1": 592, "optical_frequencies_at_gamma_cm-1": [-8, 34, 35, 39, 46, 51, 77, 83, 96, 115, 121, 131, 133, 134, 144, 154, 177, 241, 267, 270, 279, 279, 311, 355, 362, 370, 383, 392, 394, 396, 416, 438, 458, 479, 492, 493, 512, 517, 584], "highest_longitudinal_frequency_at_gamma_cm-1": 592, "frequencies_at_zone_boundary_cm-1": {"q = (0, 0, 1/2)": [-7, -6, 24, 24, 34, 34, 35, 39, 46, 77, 88, 93, 115, 120, 130, 137, 137, 143, 183, 184, 243, 269, 270, 279, 280, 311, 355, 362, 375, 381, 392, 394, 428, 429, 438, 458, 480, 490, 498, 512, 580, 589], "q = (1, 0, 0)": [13, 16, 31, 38, 41, 43, 54, 58, 63, 82, 99, 100, 101, 102, 130, 145, 148, 151, 225, 227, 272, 279, 301, 302, 304, 319, 354, 356, 365, 367, 370, 378, 387, 405, 469, 479, 482, 497, 504, 538, 540, 551], "q = (1, 0, 1/2)": [14, 17, 31, 31, 41, 43, 59, 63, 63, 82, 90, 93, 105, 106, 134, 144, 145, 152, 225, 227, 271, 282, 297, 302, 304, 319, 358, 358, 359, 360, 375, 376, 389, 412, 470, 473, 483, 497, 504, 534, 544, 551], "q = (1/2, 1/2, 0)": [49, 54, 67, 70, 77, 85, 104, 111, 111, 119, 121, 124, 138, 139, 144, 145, 162, 166, 181, 194, 243, 244, 246, 286, 334, 334, 347, 357, 360, 367, 371, 378, 425, 437, 439, 452, 470, 480, 496, 505, 505, 517], "q = (1/2, 1/2, 1/2)": [52, 52, 65, 70, 81, 82, 104, 109, 111, 119, 123, 124, 136, 142, 143, 145, 163, 165, 183, 195, 240, 246, 249, 285, 334, 338, 342, 352, 362, 370, 372, 378, 425, 438, 438, 452, 477, 478, 493, 496, 515, 515]}, "dispersion_cm-1": {"(ζ, 0, 0)": {"ζ = 0": [-8, 0, 0, 0, 34, 35, 39, 46, 53, 77, 83, 96, 115, 121, 133, 134, 137, 144, 155, 234, 241, 270, 273, 279, 311, 331, 355, 362, 370, 384, 392, 394, 416, 418, 458, 472, 479, 493, 500, 512, 541, 587], "ζ = 1/3*": [-10, 12, 21, 32, 39, 41, 46, 47, 49, 79, 85, 88, 121, 123, 129, 131, 138, 145, 197, 231, 246, 269, 283, 285, 313, 323, 353, 361, 368, 380, 387, 391, 401, 417, 464, 473, 481, 490, 509, 510, 544, 576], "ζ = 1/2*": [-8, 19, 23, 31, 42, 47, 51, 53, 56, 78, 81, 88, 119, 125, 129, 136, 140, 147, 217, 229, 251, 274, 289, 291, 315, 316, 351, 361, 365, 376, 382, 388, 394, 412, 467, 476, 483, 490, 506, 517, 546, 566], "ζ = 1": [13, 16, 31, 38, 41, 43, 54, 58, 63, 82, 99, 100, 101, 102, 130, 145, 148, 151, 225, 227, 272, 279, 301, 302, 304, 319, 354, 356, 365, 367, 370, 378, 387, 405, 469, 479, 482, 497, 504, 538, 540, 551]}, "(0, ζ, 0)": {"ζ = 0": [-5, 0, 0, 0, 34, 39, 46, 51, 52, 83, 83, 96, 119, 131, 133, 134, 144, 154, 177, 241, 267, 270, 279, 279, 311, 350, 355, 362, 370, 383, 393, 396, 416, 438, 458, 479, 492, 493, 512, 515, 517, 584], "ζ = 1/2*": [55, 56, 58, 67, 78, 85, 105, 108, 117, 123, 127, 128, 130, 136, 146, 149, 153, 160, 191, 211, 217, 225, 298, 303, 314, 327, 337, 360, 362, 364, 376, 380, 424, 431, 438, 453, 474, 478, 494, 503, 507, 519], "ζ = 11/12*": [-8, 31, 34, 42, 57, 58, 58, 61, 71, 81, 97, 97, 104, 108, 143, 147, 150, 158, 235, 237, 271, 272, 285, 296, 300, 315, 359, 360, 366, 368, 372, 379, 394, 408, 473, 480, 481, 496, 499, 531, 534, 546], "ζ = 1": [13, 16, 31, 38, 41, 43, 54, 58, 63, 82, 99, 100, 101, 102, 130, 145, 148, 151, 225, 227, 272, 279, 301, 302, 304, 319, 354, 356, 365, 367, 370, 378, 387, 405, 469, 479, 482, 497, 504, 538, 540, 551]}, "(0, 0, ζ)": {"ζ = 0": [-8, 0, 0, 0, 35, 37, 39, 46, 51, 77, 83, 96, 115, 121, 131, 134, 137, 144, 177, 193, 241, 268, 270, 279, 281, 311, 355, 362, 370, 389, 392, 394, 416, 437, 440, 458, 479, 493, 496, 512, 581, 590], "ζ = 1/4*": [-9, -2, 12, 18, 33, 35, 39, 46, 47, 77, 85, 95, 115, 121, 130, 135, 137, 144, 178, 190, 242, 269, 270, 279, 281, 311, 355, 362, 372, 385, 392, 394, 420, 436, 439, 458, 479, 491, 497, 512, 581, 589], "ζ = 1/2": [-7, -6, 24, 24, 34, 34, 35, 39, 46, 77, 88, 93, 115, 120, 130, 137, 137, 143, 183, 184, 243, 269, 270, 279, 280, 311, 355, 362, 375, 381, 392, 394, 428, 429, 438, 458, 480, 490, 498, 512, 580, 589]}}, "density_of_states": {"bin_width_cm-1": 40, "percent_of_modes": [3, 13, 12, 13, 4, 5, 5, 6, 7, 10, 6, 5, 9, 3, 0], "percent_imaginary": 0.1}, "mean_frequency_cm-1": null, "zero_point_energy_meV_per_atom": null, "vibrational_entropy_J_per_K_mol_atoms": null, "isochoric_heat_capacity_J_per_K_mol_atoms": null}, "structure": {"cell": {"a": 10.201, "b": 3.371, "c": 13.038, "beta": 112.34}, "sites": [["Bi", "4i", 0.2123, 0, 0.3657], ["Bi", "4i", 0.3422, 0, 0.1346], ["Zn", "2a", 0, 0, 0], ["Zn", "2c", 0, 0, 0.5], ["O", "4i", 0.0098, 0, 0.8529], ["O", "4i", 0.1547, 0, 0.6522], ["O", "4i", 0.3411, 0, 0.9696], ["O", "4i", 0.3744, 0, 0.53]], "relaxed_in": "r²SCAN+rVV10", "starting_structure": "a guess, made by putting other elements into a structure that a learned potential had relaxed, and scaling its cell"}, "ground_state": {"method": "r²SCAN+rVV10", "program": "our DFT code", "energy_above_hull_meV_per_atom": 84, "magnetic_order": "none"}, "notes_on_the_results": {"notes": ["For the interpolation, each force constant, apart from the dipoles' part, which is summed by Ewald's method, is shared among its pair's periodic images, with weights that fall as the seventh power of their distance, and the shares are then adjusted to meet Born and Huang's conditions of rotational invariance and zero stress. That leaves the modes at the superlattice's own wavevectors as they were calculated.", "There are imaginary modes at 2 of the 6 wavevectors that were calculated. The lowest calculated mode is 8i cm⁻¹ at Γ. It has 74% of its kinetic energy on Bi and 17% on Zn, and moves the atoms mostly along b. Zn moves furthest. So the crystal would probably distort at 0 K, unless zero-point motion prevents it. Heat can make such a structure stable, which harmonic phonons can't show.", "The sums over the modes don't count as values, since they need every mode to be real. With every imaginary mode, which is 0.1% of all, taken as a real one of the same size, the sums over the zone give a mean frequency of 260 cm⁻¹, a zero-point energy of 48.3 meV per atom, and at 298 K an entropy of 28.1 and a heat capacity of 21.2 J/(K·mol of atoms).", "The dispersion's lines are in the reciprocal axes of the conventional cell, and run from Γ up to the wave that doubles the primitive cell. A point with * is interpolated, which is least sure for the lowest branches, and can make a real mode imaginary, or an imaginary one real. At ζ = 0 the longitudinal modes have their shift for that direction. On a superlattice under 10 Å across, a low mode with * can be off by half or more, as one was in our test of HfVGe. A mode with * that lies below the lowest calculated one may be the interpolation's own error.", "The remaining notes are on the crystal's structure and ground state.", "The crystal's relaxation moved far from the starting structure.", "Another structure of this formula, one built by analogy with a form of ZnSb₂O₄, in space group P4_2/mbc, lies 30 meV per atom below the crystal."]}, "run_times": {"this_property": ["Our DFT code, r²SCAN+rVV10 single point, 123 runs: from 9 s (14 atoms, 168 k-points) to 78 s (28 atoms, 84 k-points) on 16 vCPUs (AMD EPYC), summing to 64 min.", "Our DFT code, r²SCAN DFPT permittivity and Born charges with their ground state (14 atoms, 80 k-points, further k-points of its own for the field's response): 23 s on 16 vCPUs (AMD EPYC).", "phonopy, phonon spectrum and thermal properties from given force constants (14 atoms): 17 s on 4 vCPUs (Intel Xeon).", "phonopy, phonon spectrum and thermal properties from given force constants (14 atoms): 58 s on 1 vCPU (Intel Xeon).", "phonopy, phonon density of states from given force constants (14 atoms): 21 s on 1 vCPU (Intel Xeon).", "phonopy, phonon dispersion from given force constants (14 atoms): 1 s on 1 vCPU (Intel Xeon).", "Together these used 17 vCPU-hours."]}}